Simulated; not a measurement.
{"title": "Ordered monolayers of R–NH₂ (R = 1H,1H,2H,2H-perfluorodecyl) on bare Ta(110)", "method": "Plane-wave PAW DFT in VASP 6.6.1, at 0 K with no vibrations. rev-vdW-DF2 relaxed the structures, and r²SCAN+rVV10, optB88-vdW and BEEF-vdW are single points on those. The three vdW-DFs use VASP's recommended PAW datasets at 500 eV, and r²SCAN+rVV10 harder ones at 600 eV. The single points have real-space projectors, a dipole correction and on a metal a finer mesh of k-points than the relaxations. Smearing is Gaussian, of 0.15 eV on a metal and otherwise 0.03, and energies are extrapolated to none. At each density, rigid molecules with extended chains were packed from random starts, the learned potential PET-MAD-S with D3 relaxed and varied the best of those, and DFT relaxed the lowest few. The free molecule is the lowest of up to four conformers, with its chain extended.", "known_errors": "This kind of calculation missed our marks against measured monolayers, each of which was compared at its measured density, or else at the one with the lowest energy per molecule. For 33 layers the change of work function was off by 0.5 to 0.6 eV (69 to 87%, by the functional), mostly too negative, which is about as poor as guessing one value. Only 8 of those were measured from a clean face, and there rev-vdW-DF2 was off by 0.4 eV (56%). The tilts of 22 were off by 23° (109%), mostly too large. The thicknesses of 13 were off by 18%, and the densities of 18 by 19%, both mostly too small. The energies are unchecked. A second, harder search of 55 random layers found a packing over 0.1 eV lower for 3 of them, by up to 0.3 eV (16%). It moved their changes of work function, which depend strongly on the packing, by about 0.14 eV (12%) on average, and by up to 1.6 eV. Finer k-points moved 16 layers' energies by at most 0.02 eV (0.3% on average). The layer is a perfect crystal with at most three molecules in its cell, on a flat face. So small a cell can space the heads unevenly, which overstates a layer's crowding. A real layer has disordered chains, domains and pinholes, and may rebuild the face, as thiolates do on Cu, Ag and Au by binding adatoms. The search started from the stated form of the head, with acidic protons free to move, so another form may be lower. No barrier to forming the layer, or to its falling apart, was calculated. The energies leave out the entropy that a gas loses on binding, and any solvent, so they don't by themselves say which density forms. ", "face": {"name": "bare Ta(110)", "made": "The slab was cut from the bulk crystal, with 4 atomic layers. The lowest 2 are held at the bulk's places. It keeps the lattice constants of r²SCAN+rVV10, and was relaxed again in each layer's own cell."}, "molecule": {"formula": "C₁₀H₆F₁₇N", "smiles": "NCCC(F)(F)C(F)(F)C(F)(F)C(F)(F)C(F)(F)C(F)(F)C(F)(F)C(F)(F)F", "R": "1H,1H,2H,2H-perfluorodecyl"}, "equation": "R–NH₂ → RNH₂*", "notation": "* marks what is on the face, and a negative energy is downhill from the clean face and the gas. A tilt is from the face's normal, and the thickness runs from the clean face's highest atom to each molecule's highest, both other than H, and is averaged over the cell's molecules. The change of work function is that of the vacuum level over the face, against that under the slab.", "layers": [{"molecules_per_nm²": 3.72, "area_per_molecule_Å²": 26.8, "molecules_in_the_cell": 2, "k_points": "4×8", "energy_of_the_equation_per_molecule_eV": {"rev-vdW-DF2": -1.71, "r²SCAN+rVV10": -1.97, "optB88-vdW": -2.2, "BEEF-vdW": -1.64}, "energy_per_area_in_rev-vdW-DF2_eV_per_nm²": -6.4, "change_of_work_function_eV": {"rev-vdW-DF2": -1.24, "r²SCAN+rVV10": -1.41, "optB88-vdW": -1.24, "BEEF-vdW": -1.18}, "work_function_of_the_clean_slab_eV": {"rev-vdW-DF2": 5.06, "r²SCAN+rVV10": 5.01, "optB88-vdW": 4.99, "BEEF-vdW": 5.01}, "tilt_of_each_tail_degrees": [23, 18], "thickness_Å": 14.9, "gauche_bonds_within_the_cell's_tails": 1, "each_molecule's_bonds_to_the_face_Å": ["N–Ta 2.35", "N–Ta 2.33"], "packings_relaxed_with_the_potential": 80, "DFT's_other_packings_above_it_eV_per_molecule": [0.01, 0.02]}, {"molecules_per_nm²": 3.26, "area_per_molecule_Å²": 30.7, "molecules_in_the_cell": 1, "k_points": "8×8", "energy_of_the_equation_per_molecule_eV": {"rev-vdW-DF2": -1.69, "r²SCAN+rVV10": -1.96, "optB88-vdW": -2.14, "BEEF-vdW": -1.65}, "energy_per_area_in_rev-vdW-DF2_eV_per_nm²": -5.5, "change_of_work_function_eV": {"rev-vdW-DF2": -1.25, "r²SCAN+rVV10": -1.41, "optB88-vdW": -1.25, "BEEF-vdW": -1.19}, "work_function_of_the_clean_slab_eV": {"rev-vdW-DF2": 4.95, "r²SCAN+rVV10": 4.99, "optB88-vdW": 4.97, "BEEF-vdW": 4.99}, "tilt_of_each_tail_degrees": [32], "thickness_Å": 14.4, "gauche_bonds_within_the_cell's_tails": 0, "each_molecule's_bonds_to_the_face_Å": ["N–Ta 2.34"], "packings_relaxed_with_the_potential": 79, "DFT's_other_packings_above_it_eV_per_molecule": [0.02, 0.11]}, {"molecules_per_nm²": 2.61, "area_per_molecule_Å²": 38.4, "molecules_in_the_cell": 1, "k_points": "6×8", "energy_of_the_equation_per_molecule_eV": {"rev-vdW-DF2": -1.77, "r²SCAN+rVV10": -2.03, "optB88-vdW": -2.23, "BEEF-vdW": -1.69}, "energy_per_area_in_rev-vdW-DF2_eV_per_nm²": -4.6, "change_of_work_function_eV": {"rev-vdW-DF2": -1.39, "r²SCAN+rVV10": -1.54, "optB88-vdW": -1.39, "BEEF-vdW": -1.35}, "work_function_of_the_clean_slab_eV": {"rev-vdW-DF2": 5.06, "r²SCAN+rVV10": 5.02, "optB88-vdW": 4.99, "BEEF-vdW": 5.01}, "tilt_of_each_tail_degrees": [50], "thickness_Å": 11.7, "gauche_bonds_within_the_cell's_tails": 0, "each_molecule's_bonds_to_the_face_Å": ["N–Ta 2.34"], "packings_relaxed_with_the_potential": 68, "DFT's_other_packings_above_it_eV_per_molecule": [0.03, 0.17]}], "between_the_densities": {"molecules_per_nm²_with_the_lowest_energy_per_molecule": {"rev-vdW-DF2": 2.61, "r²SCAN+rVV10": 2.61, "optB88-vdW": 2.61, "BEEF-vdW": 2.61}, "one_density_is_within_0.05_eV_of_the_lowest_in_every_method": true, "energy_of_each_added_molecule_eV": {"from 2.61 to 3.26 per nm²": {"rev-vdW-DF2": -1.3, "r²SCAN+rVV10": -1.6, "optB88-vdW": -1.8, "BEEF-vdW": -1.5}, "from 3.26 to 3.72 per nm²": {"rev-vdW-DF2": -1.8, "r²SCAN+rVV10": -2.0, "optB88-vdW": -2.7, "BEEF-vdW": -1.6}}, "note": "An added molecule's energy is a small difference between two layers, which magnifies their errors several times."}, "structure_of_one_layer": {"molecules_per_nm²": 3.26, "cell_Å": [[5.705, 0.0, 0.0], [-1.902, 5.379, 0.0], [0.0, 0.0, 42.0]], "atoms_Å": ["Ta 0.95 1.34 1.00 held", "Ta 1.90 2.69 3.33 held", "Ta 2.84 4.04 5.65", "Ta -0.01 0.00 7.88", "Ta 0.00 4.03 1.00 held", "Ta 2.85 0.00 3.33 held", "Ta 3.81 1.35 5.68", "Ta -0.94 2.71 7.86", "Ta 3.80 1.34 1.00 held", "Ta -0.95 2.69 3.33 held", "Ta -0.00 4.03 5.66", "Ta 2.84 -0.02 8.13", "Ta 2.85 4.03 1.00 held", "Ta 0.00 0.00 3.33 held", "Ta 0.96 1.34 5.65", "Ta 1.91 2.69 7.88", "N 2.78 0.08 10.47", "C 3.61 1.08 11.17", "C 3.24 1.27 12.64", "C 4.11 2.34 13.27", "F 4.14 3.48 12.49", "F 5.42 1.89 13.36", "C 3.64 2.77 14.69", "F 2.53 3.57 14.54", "F 3.28 1.65 15.38", "C 4.70 3.54 15.54", "F 5.64 2.65 15.98", "F 5.32 4.48 14.75", "C 4.10 4.28 16.79", "F 3.57 5.46 16.36", "F 3.10 3.52 17.32", "C 5.15 4.56 17.92", "F 6.36 4.83 17.35", "F 5.25 3.43 18.68", "C 4.79 5.77 18.85", "F 3.43 5.82 19.03", "F 5.20 6.91 18.23", "C 5.46 5.68 20.26", "F 4.76 4.79 21.02", "F 6.74 5.24 20.12", "C 5.52 7.03 21.05", "F 4.28 7.58 21.12", "F 5.96 6.79 22.30", "F 6.36 7.91 20.45", "H 1.78 0.24 10.64", "H 2.99 -0.88 10.79", "H 3.49 2.04 10.62", "H 4.66 0.79 11.04", "H 2.18 1.58 12.74", "H 3.37 0.34 13.22"]}, "run_times": ["rev-vdW-DF2 relaxation of a molecule in VASP, with the learned potential PET-MAD-S choosing the steps, 2 runs (34 atoms): 573 to 950 s each on 32 vCPUs (AMD EPYC, Intel Xeon).", "single points of a molecule in VASP, in rev-vdW-DF2, optB88-vdW, BEEF-vdW (34 atoms): 1,063 s on 32 vCPUs (AMD EPYC).", "single points of a molecule in VASP, in r²SCAN+rVV10 (34 atoms): 461 s on 32 vCPUs (AMD EPYC).", "search over packings with the learned potential PET-MAD-S and D3 (96 atoms): 641 s on 32 vCPUs (AMD EPYC).", "rev-vdW-DF2 relaxation in VASP, with the learned potential PET-MAD-S choosing the steps, 6 runs (54 to 96 atoms): 1,537 to 11,189 s each on 32 vCPUs (AMD EPYC).", "rev-vdW-DF2 relaxation in VASP, with the learned potential PET-MAD-S choosing the steps, 10 runs (16 to 50 atoms): 781 to 2,897 s each on 16 vCPUs (AMD EPYC, Intel Xeon).", "single points in VASP, in rev-vdW-DF2, optB88-vdW, BEEF-vdW, 2 runs (54 to 96 atoms): 2,521 to 6,088 s each on 32 vCPUs (AMD EPYC).", "single points in VASP, in r²SCAN+rVV10, 6 runs (16 to 96 atoms): 2,613 to 15,822 s each on 32 vCPUs (AMD EPYC, Intel Xeon).", "single points in VASP, in rev-vdW-DF2, with spin, 2 runs (54 to 96 atoms): 929 to 2,239 s each on 32 vCPUs (AMD EPYC).", "single points in VASP, in rev-vdW-DF2, optB88-vdW, BEEF-vdW, 6 runs (16 to 50 atoms): 1,907 to 4,039 s each on 16 vCPUs (AMD EPYC, Intel Xeon).", "search over packings with the learned potential PET-MAD-S and D3, 2 runs (50 to 54 atoms): 317 to 346 s each on 16 vCPUs (AMD EPYC).", "single points in VASP, in rev-vdW-DF2, with spin (50 atoms): 1,198 s on 16 vCPUs (AMD EPYC)."]}